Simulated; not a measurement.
{"material": "P6₃/mmc NiAs(10-10) on Fm-3m GeTe(110)", "family": "metals on semiconductors and insulators", "design": {"substrate": "GeTe Fm-3m", "film": "NiAs", "fit": 1}, "method": "One abrupt interface between two stoichiometric slabs in vacuum, at 0 K, with the film strained to the substrate. Indices are on the axes of each space group's standard setting. Each crystal was relaxed beforehand in r²SCAN+rVV10 in VASP. The learned potential PET-MAD ranked its faces and endings, and with D3 chose the arrangement, and but for magnetic metals and some other magnets set the film's thinning and inner displacements and each slab's far face, which DFT holds as they are. r²SCAN+rVV10 in our DFT code (PAW, 480 eV, dipole correction) relaxed up to 6 Å on each side of the interface, and the same atoms of each slab alone, for up to three pairs of endings. The values are those of the pair with the highest work of separation less the cost of its two cuts, which is the potential's less what the bare slabs gain in DFT. Band edges are those of the unstrained bulk crystals in HSE06, plus any spin–orbit shift from r²SCAN in VASP, lined up by the atoms' potentials in each slab's middle, and followed to the interface along any field there.", "check_against_measurements": {"summary": "The barriers were compared with published measurements on 249 pairs, whatever face was measured and with a pair's two barriers related by its measured gap, and were 0.45 eV off for electrons and 0.53 for holes (root mean square), with the largest misses on wide gaps. Their differences between two substrates under one metal beat predicting none, though for electrons only narrowly without the gaps of over 5 eV, but those between two metals on one substrate didn't: they were 0.44 eV off against 0.38, though 70% of those measured at 0.2 eV or more had the right sign. The works were compared with those of 62 pairs, mostly from liquid drops on ceramics or glass and then raised by 28% (the median by which the solid metals' calculated surface energies exceed their liquids' measured surface tensions), and were 0.76 J/m² too high on average, most of all on nitrides, SiC and diamond, and their differences were worse than predicting none (1.04 against 0.54 J/m²). The dipole is unchecked. Where two metals' barriers were calculated to differ by 0.65 eV or more, the measured difference was typically a third of that, so a ranking of metals is the calculation's, and may not hold in real contacts. The 25 electron barriers that were calculated at 0.6 eV or less, with 1.5 eV or more for holes, were 0.5 eV too low on average. About a fifth of the library was added after this comparison: most of its magnets, ordered alloys and semimetals, every crystal of over 24 atoms, and those with Pr, Nd or a noble gas. Eleven electron barriers with those metals, seven of them Cr's, were then 0.77 eV off, or 0.43 without Cr on BN, which was 2.2 eV too low. Three more were stopped unfinished.", "properties": {"electron barrier": {"bar": "missed, with an error in a change of substrate of 0.63 eV, against a bar of 0.40 and 1.31 for predicting no change", "least_change_taken_as_resolved": "0.65 eV"}, "hole barrier": {"bar": "missed, with an error in a change of substrate of 0.80 eV, against a bar of 0.40 and 1.71 for predicting no change", "least_change_taken_as_resolved": "0.8 eV"}}, "failed": {"a barrier's change between two metals on one substrate": "an error of 0.44 eV, against a bar of 0.40 and 0.38 for predicting no change", "work of separation": "an error in a change of 1.04 J/m², against a bar of 0.45 and 0.54 for predicting no change"}}, "known_limit": "Against measurements of liquid metals on crystals with a gap, this method's works of separation did worse than predicting no change. They are those of ideal, clean faces, and can be many times the measured ones, above all on diamond, SiC and nitrides. Our DFT code often warns that a k-mesh, which is shifted off Γ, lacks the crystal's symmetry. For 107 bulk crystals with that warning, the HSE06 gaps were within 0.1 eV of VASP's. Its effect on the slabs is untested.", "warnings": ["Spin–orbit coupling may close or invert GeTe's gap, which these edges don't allow for, so they may be out by a few tenths of an eV.", "Nothing tests how far the two crystals would react in time, or whether this interface could be grown. Other faces, endings or oxygen contents can give very different values."], "caution": "Some of these results are doubtful; see the notes after them.", "substrate": {"formula": "GeTe", "space_group": "Fm-3m", "lattice_lengths_A": [5.945, 5.945, 5.945], "face": "(110)", "cells_in_the_ending": 1, "outer_planes_before_relaxing": "GeTe, GeTe at 2.1 Å", "on_the_relaxed_bare_face": "each element's outermost atom lies at a depth of 0.0 Å for Te and 0.3 Å for Ge", "hse06_gap_eV": 0.28, "r2scan_rvv10_gap_without_spin_orbit_coupling_eV": 0.12, "spin_orbit_coupling_included": true, "bare_ionisation_energy_eV": 4.54, "bare_electron_affinity_eV": 4.26}, "film": {"formula": "NiAs", "space_group": "P6_3/mmc", "lattice_lengths_A": [3.593, 3.593, 4.999], "face": "(10-10)", "cells_in_the_ending": 1, "outer_planes_before_relaxing": "As, Ni₂ at 1.0 Å, As at 2.1 Å", "on_the_relaxed_bare_face": "each element's outermost atom lies at a depth of 0.0 Å for As and 1.1 Å for Ni", "note": "The lattice lengths are the unstrained crystal's, and the bare levels the strained film's.", "bare_work_function_eV": 5.09}, "fit": "4 cells of NiAs(10-10) on 3 of GeTe(110), with [1-210] along [1-1-2], in 75.0 Å² and 130 atoms; the film is strained by +3.0% and +1.3% in the plane and −2.0% along its normal", "values": {"electron_barrier_eV": 0.49, "hole_barrier_eV": -0.21, "work_of_separation_J_per_m2": 0.81, "shortest_distance_across_A": 2.46, "interface_dipole_eV": 0.34}, "standard_errors": {"electron_barrier_eV": 0.21, "hole_barrier_eV": 0.21, "interface_dipole_eV": 0.21}, "definitions": {"electron_barrier_eV": "The substrate's conduction edge less the Fermi level.", "hole_barrier_eV": "The Fermi level less the substrate's valence edge.", "work_of_separation_J_per_m2": "The energy to part the interface into two relaxed slabs, with the film still strained.", "shortest_distance_across_A": "The shortest distance between an atom of the substrate and one of the film.", "interface_dipole_eV": "How far joining raises the film's levels against the substrate's, from where a common vacuum level puts them.", "standard_errors": "Rough allowances for tied endings, a field in a slab, charge in r²SCAN's bands or a semimetal's gap on the k-mesh. They aren't statistical, and leave out the method's own error."}, "search": ["the learned potential PET-MAD, with D3's dispersion, relaxed 32 placings, and has a work of separation of 0.86 J/m² for this one", "GeTe ends, before relaxing and in one cell of its face, in GeTe, GeTe at 2.1 Å", "NiAs ends, before relaxing and in one cell of its face, in As, Ni₂ at 1.0 Å, As at 2.1 Å"], "other_endings": [], "bonding": "shortest distance across 2.46 Å (Ni–Ge, the film's atom first); contacts within 1.17 times their covalent radii and 0.7 Å of both atoms' shortest: Ni–Ge 4.0 per nm² at 2.46–2.57 Å, As–Ge 4.0 per nm² at 2.53–2.69 Å, As–Te 2.7 per nm² at 2.67–2.71 Å, Ni–Te 2.7 per nm² at 2.76–3.02 Å", "structure": {"cell_A": [[4.204, 5.945, 0.0], [-8.407, 5.945, 0.0], [0.0, 0.0, 48.0]], "symbols": "Ge Te Ge Te Ge Te Ge Te Ge Te Ge Te Ge Te Ge Te Ge Te Ge Te Ge Te Ge Te Ge Te Ge Te Ge Te Ge Te Ge Te Ge Te Ge Te Ge Te Ge Te Ge Te Ge Te Ge Te Ge Te Ge Te Ge Te Ge Te Ge Te Ge Te Ge Te Ge Te Ge Te As Ni Ni As As Ni Ni As As Ni Ni As As Ni Ni As As Ni Ni As As Ni Ni As As Ni Ni As As Ni Ni As As Ni Ni As As Ni Ni As As Ni Ni As As Ni Ni As As Ni Ni As As Ni Ni As As Ni Ni As As Ni Ni As", "substrate_atoms": 66, "positions_from_the_learned_potential_A": [[-4.2, 6.12, 7.27], [-4.2, 8.83, 6.97], [-2.1, 8.98, 8.86], [-2.1, 5.88, 9.1], [-4.2, 6.14, 11.39], [-4.2, 8.86, 11.3], [-2.1, 8.92, 13.34], [-2.1, 5.94, 13.34], [-4.2, 5.94, 15.44], [-4.2, 8.92, 15.44], [-2.1, 8.92, 17.54], [-2.1, 5.94, 17.54], [-4.2, 5.94, 19.65], [-4.2, 8.92, 19.65], [-2.1, 8.92, 21.75], [-2.1, 5.94, 21.75], [-4.21, 5.81, 23.98], [-4.15, 8.95, 23.84], [-2.01, 8.76, 26.24], [-2.18, 5.97, 25.97], [-3.36, 5.35, 28.84], [-4.23, 9.06, 27.91], [0.0, 0.17, 7.27], [0.0, 2.89, 6.97], [2.11, 3.04, 8.86], [-6.3, 5.88, 9.1], [0.0, 0.19, 11.39], [-0.0, 2.92, 11.3], [-6.31, 8.92, 13.34], [-6.31, 5.94, 13.34], [0.0, 0.0, 15.44], [0.0, 2.97, 15.44], [2.1, 2.97, 17.54], [-6.31, 5.94, 17.54], [0.0, 0.0, 19.65], [0.0, 2.97, 19.65], [2.1, 2.97, 21.75], [-6.31, 5.94, 21.75], [-8.2, 5.81, 23.92], [-0.05, 3.02, 23.9], [-6.24, 8.68, 25.77], [-6.24, 5.98, 25.93], [-8.03, 5.72, 28.98], [0.09, 2.85, 27.75], [0.0, 6.12, 7.27], [0.0, 8.83, 6.97], [-2.1, 3.04, 8.86], [2.1, 5.88, 9.1], [0.0, 6.14, 11.39], [-0.0, 8.86, 11.3], [-2.1, 2.97, 13.34], [2.1, 5.94, 13.34], [0.0, 5.94, 15.44], [-0.0, 8.92, 15.44], [-2.1, 2.97, 17.54], [2.1, 5.94, 17.54], [0.0, 5.94, 19.65], [-0.0, 8.92, 19.65], [-2.1, 2.97, 21.75], [2.1, 5.94, 21.75], [0.02, 5.87, 24.0], [-4.2, 3.01, 23.75], [-2.12, 2.78, 26.05], [2.11, 5.95, 26.0], [0.15, 5.59, 27.91], [0.08, 8.68, 28.47], [-2.02, 5.5, 41.03], [-1.98, 7.7, 40.0], [0.04, 6.28, 40.0], [2.18, 6.99, 39.28], [-0.97, 6.99, 38.03], [-0.98, 9.22, 37.12], [1.14, 7.73, 37.12], [1.14, 5.51, 36.14], [-2.02, 5.51, 35.08], [-2.01, 7.73, 34.11], [0.09, 6.28, 34.09], [2.2, 6.98, 33.09], [-1.0, 7.06, 31.98], [-3.08, 6.24, 31.1], [-0.96, 4.82, 31.21], [1.17, 5.45, 30.18], [-6.22, 8.48, 41.03], [2.23, 4.73, 40.0], [-4.16, 9.25, 40.0], [-2.02, 9.96, 39.28], [-5.17, 9.97, 38.03], [3.23, 6.25, 37.12], [-3.06, 10.71, 37.12], [-3.07, 8.48, 36.14], [-6.22, 8.48, 35.08], [2.17, 4.76, 34.11], [-4.1, 9.23, 34.07], [-1.89, 9.89, 33.1], [-5.24, 9.98, 32.02], [1.07, 3.31, 31.26], [-5.22, 7.72, 31.25], [-3.15, 8.47, 30.27], [0.08, 8.48, 41.03], [-4.08, 4.73, 40.0], [-2.06, 3.31, 40.0], [0.08, 4.02, 39.28], [-3.07, 4.02, 38.03], [-3.08, 6.25, 37.12], [-0.96, 4.76, 37.12], [-0.97, 2.53, 36.14], [0.08, 8.48, 35.08], [-4.11, 4.76, 34.12], [-2.04, 3.26, 34.09], [0.03, 4.07, 33.21], [-3.1, 4.03, 32.0], [-0.96, 9.35, 30.88], [1.11, 7.7, 31.11], [-0.97, 2.63, 30.24], [-4.12, 11.45, 41.03], [0.13, 1.76, 40.0], [-6.26, 6.28, 40.0], [-4.12, 6.99, 39.28], [-7.27, 6.99, 38.03], [1.13, 3.28, 37.12], [-5.16, 7.73, 37.12], [-5.17, 5.51, 36.14], [-4.12, 11.45, 35.08], [0.08, 1.82, 34.12], [-6.23, 6.23, 34.07], [-4.09, 6.96, 33.15], [-7.34, 7.02, 32.05], [3.28, 6.27, 30.95], [-3.15, 10.65, 31.29], [-5.59, 5.76, 29.95]], "relaxed_positions_A": [[-4.2, 6.12, 7.27], [-4.2, 8.83, 6.97], [-2.1, 8.98, 8.86], [-2.1, 5.88, 9.1], [-4.2, 6.14, 11.39], [-4.2, 8.86, 11.3], [-2.1, 8.92, 13.34], [-2.1, 5.94, 13.34], [-4.2, 5.94, 15.44], [-4.2, 8.92, 15.44], [-2.1, 8.92, 17.54], [-2.1, 5.94, 17.54], [-4.2, 5.94, 19.65], [-4.2, 8.92, 19.65], [-2.1, 8.92, 21.75], [-2.1, 5.94, 21.75], [-4.2, 5.77, 23.95], [-4.14, 8.92, 23.82], [-2.0, 8.77, 26.22], [-2.24, 5.95, 26.07], [-3.16, 5.28, 28.8], [-4.26, 9.05, 27.92], [0.0, 0.17, 7.27], [0.0, 2.89, 6.97], [2.11, 3.04, 8.86], [-6.3, 5.88, 9.1], [0.0, 0.19, 11.39], [-0.0, 2.92, 11.3], [-6.31, 8.92, 13.34], [-6.31, 5.94, 13.34], [0.0, 0.0, 15.44], [0.0, 2.97, 15.44], [2.1, 2.97, 17.54], [-6.31, 5.94, 17.54], [0.0, 0.0, 19.65], [0.0, 2.97, 19.65], [2.1, 2.97, 21.75], [-6.31, 5.94, 21.75], [-8.2, 5.78, 23.9], [-0.02, 2.98, 23.84], [-6.24, 8.64, 25.71], [-6.24, 5.91, 25.9], [-7.98, 5.69, 28.96], [0.12, 2.8, 27.72], [0.0, 6.12, 7.27], [0.0, 8.83, 6.97], [-2.1, 3.04, 8.86], [2.1, 5.88, 9.1], [0.0, 6.14, 11.39], [-0.0, 8.86, 11.3], [-2.1, 2.97, 13.34], [2.1, 5.94, 13.34], [0.0, 5.94, 15.44], [0.0, 8.92, 15.44], [-2.1, 2.97, 17.54], [2.1, 5.94, 17.54], [0.0, 5.94, 19.65], [0.0, 8.92, 19.65], [-2.1, 2.97, 21.75], [2.1, 5.94, 21.75], [0.1, 5.84, 23.92], [-4.22, 2.97, 23.79], [-2.12, 2.74, 26.04], [2.11, 5.9, 25.97], [0.15, 5.55, 27.88], [0.14, 8.66, 28.43], [-1.97, 5.49, 41.03], [-1.93, 7.69, 40.0], [0.09, 6.27, 40.0], [2.23, 6.98, 39.29], [-0.92, 6.98, 38.04], [-0.93, 9.21, 37.13], [1.2, 7.72, 37.12], [1.19, 5.49, 36.14], [-1.97, 5.49, 35.08], [-1.96, 7.71, 34.09], [0.14, 6.27, 34.07], [2.24, 6.97, 33.07], [-0.94, 7.03, 31.96], [-3.04, 6.2, 31.08], [-0.9, 4.8, 31.18], [1.25, 5.4, 30.14], [-6.17, 8.46, 41.03], [2.28, 4.71, 40.0], [-4.11, 9.24, 40.0], [-1.97, 9.95, 39.29], [-5.12, 9.95, 38.04], [3.28, 6.24, 37.13], [-3.01, 10.69, 37.12], [-3.02, 8.46, 36.14], [-6.17, 8.47, 35.08], [2.24, 4.74, 34.09], [-4.05, 9.21, 34.07], [-1.86, 9.9, 33.08], [-5.15, 9.94, 31.98], [1.14, 3.28, 31.25], [-5.16, 7.68, 31.19], [-3.07, 8.42, 30.22], [0.14, 8.46, 41.03], [-4.03, 4.71, 40.0], [-2.01, 3.29, 40.0], [0.13, 4.0, 39.29], [-3.02, 4.01, 38.04], [-3.03, 6.24, 37.13], [-0.91, 4.75, 37.12], [-0.92, 2.52, 36.14], [0.13, 8.47, 35.08], [-4.05, 4.75, 34.09], [-1.98, 3.26, 34.09], [0.08, 4.04, 33.18], [-3.03, 4.0, 31.98], [-0.88, 9.3, 30.91], [1.16, 7.66, 31.08], [-0.92, 2.6, 30.21], [-4.07, 11.43, 41.03], [0.18, 1.74, 40.0], [-6.21, 6.27, 40.0], [-4.07, 6.98, 39.29], [-7.22, 6.98, 38.04], [1.18, 3.27, 37.13], [-5.11, 7.72, 37.12], [-5.12, 5.49, 36.14], [-4.07, 11.44, 35.08], [0.13, 1.79, 34.11], [-6.18, 6.22, 34.08], [-4.05, 6.95, 33.12], [-7.27, 6.99, 32.03], [3.33, 6.24, 30.99], [-3.06, 10.61, 31.2], [-5.45, 5.72, 29.88]], "largest_force_eV_per_A": 0.051}, "notes_on_the_results": {"warnings": ["The Fermi level has reached r²SCAN's own valence band, whose carriers hold it back, so the barriers are less sure. The edges are read just behind the relaxed atoms.", "A negative barrier's size isn't reliable, since the edges were corrected after the charge had settled, and the k-mesh misses the band's extremum. It means that there is little or no barrier, and that the other is about the gap.", "The joined cell has rearranged, moving an atom of Ge in GeTe by 1.4 Å, and another search could end elsewhere.", "The crystals have begun to react or mix, and the values include that. These atoms have lost at least half of their shortest bonds to their own crystal, and are bonded to the other: 1 Ge of GeTe (from Te to Ni)."]}, "run_times": ["structure search with the learned potential PET-MAD and D3 (130 atoms): 296 s on 16 vCPUs (AMD EPYC).", "r²SCAN+rVV10 potentials and edges of a bulk crystal in our DFT code (2 atoms): 3 s on 16 vCPUs (AMD EPYC).", "HSE06 band edges of a bulk crystal in our DFT code (2 atoms): 5 s on 16 vCPUs (AMD EPYC).", "r²SCAN+rVV10 relaxation of a slab in our DFT code, 3 runs (64 to 130 atoms): 52 to 531 s each on 16 vCPUs (AMD EPYC, Intel Xeon).", "r²SCAN+rVV10 single point of a slab in our DFT code (130 atoms): 246 s on 60 vCPUs (AMD EPYC).", "r²SCAN+rVV10 single point of a slab in our DFT code, 2 runs (64 to 66 atoms): 109 to 217 s each on 16 vCPUs (AMD EPYC, Intel Xeon)."]}